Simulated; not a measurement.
{"property": "nucleation of a metal on a surface: a small cluster, flat against heaped", "metal": "Mn", "atoms": 3, "substrate": "bare Si(100), with buckled dimers (p(2×2))", "series": ["Mn clusters on bare Si(100), with buckled dimers (p(2×2)), by the number of atoms", "Clusters of 3 atoms on bare Si(100), with buckled dimers (p(2×2)), by the metal", "Clusters of 3 Mn atoms, by the substrate"], "slab": "The slab was cut from the bulk crystal, with 7 atomic layers and an H-capped back. The lowest 2 layers and their H are held. Its cell has 72 atoms. The p(2×2) buckling stands in for the real face's closely related c(4×2).", "method": "Plane-wave PAW DFT, with a dipole correction, a 2×2 k-mesh shifted off Γ and 0.03 eV of Gaussian smearing, from which the energies are extrapolated to none. r²SCAN+rVV10 (cutoff 510 eV) chose the structures. PBEsol (510 eV) and rev-vdW-DF2 (510 eV) relaxed those again wherever they give a value, with no wider search. All are on r²SCAN+rVV10's lattice. In the DFT code each final energy had a search for lower electronic states with collinear spins, which doesn't try every magnetic order. There is no spin–orbit, zero-point or thermal term, and no vibrations were calculated. The free atom is in each method's lowest state, which needn't be the real atom's.", "search": "The learned potentials PET-MAD-S v1.6.0 and PET-OMat-S v1.0.0 (with D3) and a third one relaxed 454 random, grown and altered starts, some of them as deep as the lone adatom, and any that split or came within 4.3 Å of its periodic image was dropped. r²SCAN+rVV10 at 450 eV on a 1×1 k-mesh shifted off Γ began to relax 31 of their low structures, and went on with 12, of which 2 had the full settings. A potential also chose some of the relaxations' steps, but every structure here ends on DFT's own forces (at most 0.06 eV/Å, or 0.08 in the other relaxed methods). HSE06+D3(BJ)'s values for the lone adatom are from another structure, which another search had chosen, and which is 0.84 eV lower in that method. The lone adatom was relaxed from a structure that another search had found.", "definitions": "A cluster is heaped if an atom sits on top of others, or stands over 1.2 Å above one and clearly further from the slab, so an upright one counts. Any other is called flat, and can be tilted, puckered or even three-dimensional. Either may be a saddle. One under which a bond of the slab has parted counts apart, as reacted. Reactions, alloying and defects weren't searched for. But for their difference, the energies are of the lower of flat and heaped, and a positive binding is a gain.", "known_errors": "This method missed our own marks against measurements. In r²SCAN+rVV10, dimers' binding on metals had a median error of 47% (0.09 eV; always guessing the measured median gives 34%), too strong in 6 of 14, with the right sign in 10 of 11 changes over 0.1 eV. Lone atoms' binding, nearly all on metals, had a median error of 26% (0.53 eV; always guessing the measured median gives 15%), too strong in 21 of 26, with the right sign in 48 of 62 changes over 0.1 eV. Whether the flat cluster of six is the lower gave the observed wetting in 50 of 59 pairs, and wrongly said 'wets' in 9 and 'does not wet' in 0, while guessing that metals alone are wetted gets 50. No nitride, silica or passivated face was among these. A search of twice the effort from another seed, on 25 random pairs of this sort, ended over 0.1 eV lower for 8 of 129 structures and as much higher for 1 (by at most 1.2 eV, or 11% of that one's binding against free atoms). It found 6 forms that the first hadn't, and missed 3. With a denser mesh (and a metal one layer thicker) or a wider sheet, the binding per atom of 12 clusters of four against free atoms moved by at most 0.09 eV (2%). Heaped less flat moved by at most 0.11 eV (10% of its mean size), but for one case whose new search missed the lowest heap, by 2.0 eV.", "doubts": ["Some of these results are doubtful; see the notes after them."], "note": "Its flat form's atoms differ in height by 1.7 Å, so that form isn't a level layer.", "energies_eV": {"heaped less flat, for the whole cluster (positive if flat is lower)": {"r²SCAN+rVV10": 0.75, "PBEsol": 0.44, "rev-vdW-DF2": 0.5}, "binding per atom, against lone adatoms": {"r²SCAN+rVV10": -0.21, "PBEsol": -1.53, "rev-vdW-DF2": -0.97}, "binding of the last atom, against a lone adatom": {"r²SCAN+rVV10": -0.14, "PBEsol": -1.27, "rev-vdW-DF2": -0.92}, "binding per atom, against free atoms": {"r²SCAN+rVV10": 3.14, "PBEsol": 3.57, "rev-vdW-DF2": 2.98}}, "agreement_on_the_sign": {"heaped less flat, for the whole cluster (positive if flat is lower)": "all 3 methods agree", "binding per atom, against lone adatoms": "all 3 methods agree"}, "changes_of_form": ["Of the heaped structures that r²SCAN+rVV10 followed, 4 became flat and 1 reacted with the surface. So the one that is given may be barely stable, or a saddle."], "structures_in_r²SCAN+rVV10": {"surface_cell_ang": [[10.87, 0.0], [0.0, 10.87]], "flat": {"shape": "planar", "raised_atoms": 0, "distances_between_neighbours_ang": [2.72, 2.75, 2.87], "each_atom's_nearest_in_the_slab_ang": ["Si 2.61, Si 2.68, Si 2.78, Si 2.80, Si 2.90, Si 2.91", "Si 2.46, Si 2.51, Si 2.66", "Si 2.47, Si 2.55, Si 2.59"], "heights_over_the_clean_slab's_highest_atom_but_H_ang": [-0.75, 0.98, 0.8], "largest_move_of_a_slab_atom_but_H_ang": 0.92, "bader_charge_e": 1.68, "atoms'_Hirshfeld_moments_muB": [4.1, 4.3, -4.5], "moment_of_the_cell_muB": 3.0, "highest_filled_and_lowest_empty_level_on_the_mesh_from_the_vacuum_eV": [-4.8, -4.24], "binding_within_the_cluster_lifted_off_and_frozen_eV": 1.96, "binding_of_that_frozen_cluster_to_the_slab_eV": 7.46, "distance_to_its_periodic_image_ang": 8.8, "atoms_from_its_middle_ang": ["Mn -0.89 -0.79 -1.09", "Mn 1.38 -0.61 0.64", "Mn -0.49 1.40 0.46"], "nearest_slab_atoms_ang": ["Si 3.45 0.02 -0.53", "Si -0.16 3.65 -0.52", "Si 0.83 -2.70 -0.63", "Si -2.81 0.97 -0.49", "Si -1.14 1.96 -1.99", "Si 1.76 -0.91 -1.98", "Si 0.30 0.52 -3.23", "Si -2.45 -2.22 -3.09", "Si -0.99 -3.65 -1.83", "Si -3.85 -0.76 -1.79"]}, "heaped": {"shape": "planar", "raised_atoms": 1, "distances_between_neighbours_ang": [2.51, 2.86, 3.0], "each_atom's_nearest_in_the_slab_ang": ["Si 2.60, Si 2.61", "Si 2.39, Si 2.59, Si 2.64, Si 2.65, Si 2.65, Si 2.65", "Si 2.62, Si 2.62, Si 2.80, Si 2.81"], "heights_over_the_clean_slab's_highest_atom_but_H_ang": [1.11, -1.39, 0.2], "largest_move_of_a_slab_atom_but_H_ang": 0.87, "bader_charge_e": 1.7, "atoms'_Hirshfeld_moments_muB": [4.3, 3.4, -4.5], "moment_of_the_cell_muB": 3.0, "highest_filled_and_lowest_empty_level_on_the_mesh_from_the_vacuum_eV": [-4.61, -3.89], "binding_within_the_cluster_lifted_off_and_frozen_eV": 1.83, "binding_of_that_frozen_cluster_to_the_slab_eV": 6.85, "distance_to_its_periodic_image_ang": 9.2, "atoms_from_its_middle_ang": ["Mn -0.68 -0.68 1.14", "Mn -0.57 -0.56 -1.36", "Mn 1.24 1.24 0.22"], "nearest_slab_atoms_ang": ["Si 0.70 0.70 -2.94", "Si -2.13 -2.13 -2.70", "Si 0.94 -2.32 -0.07", "Si -2.33 0.94 -0.07", "Si 3.67 0.30 -0.08", "Si 0.30 3.66 -0.09", "Si -0.77 2.07 -1.55", "Si 2.07 -0.76 -1.55", "Si -0.74 -0.73 -4.17", "Si -3.53 -0.63 -1.43", "Si -0.63 -3.52 -1.42"]}}, "lone_adatom": {"binding_against_the_free_atom_eV": {"r²SCAN+rVV10": 3.35, "PBEsol": 5.1, "rev-vdW-DF2": 3.95}, "in_r²SCAN+rVV10": {"each_atom's_nearest_in_the_slab_ang": ["Si 2.24, Si 2.40, Si 2.40, Si 2.53, Si 2.56, Si 2.56"], "heights_over_the_clean_slab's_highest_atom_but_H_ang": [-1.96], "largest_move_of_a_slab_atom_but_H_ang": 1.06, "atoms'_Hirshfeld_moments_muB": [1.7], "moment_of_the_cell_muB": 1.0, "highest_filled_and_lowest_empty_level_on_the_mesh_from_the_vacuum_eV": [-4.83, -4.48]}}, "free_atom's_unpaired_electrons": {"r²SCAN+rVV10": 5.0, "PBEsol": 5.0, "rev-vdW-DF2": 5.0, "HSE06+D3(BJ)": 5.0}, "clean_slab_in_r²SCAN+rVV10": {"band_edges_from_the_vacuum_on_a_2x2_mesh_through_Gamma_eV": [-5.36, -4.98]}, "other_runs": "Those of the lone adatom, the clean slab and the other references are in this pair's record of two atoms, and each smaller cluster's in its own.", "notes_on_the_results": {"doubts": ["The lone adatom lies 2.0 Å below the slab's highest atom but H, and so in the surface or a hollow of it.", "Under the heaped cluster of 2, a slab atom over 4.5 Å away moved by 0.5 Å, so its energy may include a change of the surface itself.", "An atom of the heaped cluster of 2 lies 1.5 Å below the slab's highest atom but H, and so in the surface or a hollow of it.", "An atom of the flat cluster lies 0.8 Å below the slab's highest atom but H, and so in the surface or a hollow of it.", "Under the heaped cluster, a slab atom over 4.5 Å away moved by 0.5 Å, so its energy may include a change of the surface itself.", "An atom of the heaped cluster lies 1.4 Å below the slab's highest atom but H, and so in the surface or a hollow of it.", "In r²SCAN+rVV10 the lone adatom has sunk into the surface, while 2 of the 3 atoms of the cluster that the energies use lie over 1.5 Å higher. So its bindings against lone adatoms include the cost of bringing those up, and don't say how atoms bind when they meet on top of the surface.", "The lowest cluster of 2 lies at another depth than this size's, by over 1.5 Å. So a binding that counts from such a one includes a change of place, and can be large and of either sign.", "With 2 Mn a reacted structure lies lower in r²SCAN+rVV10, so the intact ones that the energies use are only metastable.", "The program questioned the state or energy of the lone adatom in HSE06+D3(BJ) (dispersion_reference_change), the flat cluster of 2 in HSE06+D3(BJ) (dispersion_reference_change), the heaped cluster of 2 in HSE06+D3(BJ) (dispersion_reference_change) and the clean slab in HSE06+D3(BJ) (dispersion_reference_change)."]}, "run_times": ["relaxations with a learned potential, and not DFT, 3 runs (75 atoms): 1 to 16 s each on one shared H100.", "search for a cluster's structures on the learned potential PET-MAD-S v1.6.0 (75 atoms): 550 s on 8 vCPUs (AMD EPYC).", "search for a cluster's structures on the learned potential PET-OMat-S v1.0.0 (75 atoms): 338 s on 8 vCPUs (Intel Xeon).", "r²SCAN+rVV10 points of a first look at a cluster, in the DFT code, 2 runs (75 atoms): 92 to 115 s each on 8 vCPUs (AMD EPYC, AMD EPYC 9755).", "r²SCAN+rVV10 points of a first look at a cluster (first steps chosen on PET-MAD-S v1.6.0, corrected to them), in the DFT code, 9 runs (75 atoms): 136 to 563 s each on 8 vCPUs (AMD EPYC, AMD EPYC 9755, Intel Xeon).", "r²SCAN+rVV10 points of a first look at a cluster (first steps chosen on PET-OMat-S v1.0.0, corrected to them), in the DFT code, 8 runs (75 atoms): 108 to 268 s each on 8 vCPUs (AMD EPYC, AMD EPYC 9755, Intel Xeon).", "r²SCAN+rVV10 points that relax a cluster, in the DFT code, 2 runs (75 atoms): 67 to 266 s each on 8 vCPUs (AMD EPYC, Intel Xeon).", "r²SCAN+rVV10 points that relax a cluster (first steps chosen on PET-OMat-S v1.0.0, corrected to them), in the DFT code, 5 runs (75 atoms): 206 to 440 s each on 8 vCPUs (AMD EPYC, Intel Xeon).", "r²SCAN+rVV10 points that relax a cluster (first steps chosen on PET-MAD-S v1.6.0, corrected to them), in the DFT code (75 atoms): 279 s on 8 vCPUs (AMD EPYC).", "r²SCAN+rVV10 points that relax a cluster, with the search for lower states (first steps chosen on PET-MAD-S v1.6.0, corrected to them), in the DFT code (75 atoms): 1,360 s on 16 vCPUs (Intel Xeon).", "r²SCAN+rVV10 points that relax a cluster, with the search for lower states (first steps chosen on PET-OMat-S v1.0.0, corrected to them), in the DFT code (75 atoms): 1,738 s on 16 vCPUs (Intel Xeon).", "search for a cluster's structures at the lone adatom's depth, on the learned potential PET-MAD-S v1.6.0, 2 runs (75 atoms): 95 to 147 s each on 16 vCPUs (Intel Xeon).", "search for a cluster's structures at the lone adatom's depth, on the learned potential PET-OMat-S v1.0.0, 2 runs (75 atoms): 105 to 115 s each on 16 vCPUs (AMD EPYC).", "r²SCAN+rVV10 points of a first look at a cluster (first steps chosen on PET-MAD-S v1.6.0, corrected to them), in the DFT code, 5 runs (75 atoms): 21 to 38 s each on one H100.", "r²SCAN+rVV10 points of a first look at a cluster (first steps chosen on PET-OMat-S v1.0.0, corrected to them), in the DFT code, 6 runs (75 atoms): 19 to 40 s each on one H100.", "r²SCAN+rVV10 points that relax a cluster (first steps chosen on PET-OMat-S v1.0.0, corrected to them), in the DFT code, 2 runs (75 atoms): 32 to 39 s each on one H100.", "r²SCAN+rVV10 points that relax a cluster (first steps chosen on PET-MAD-S v1.6.0, corrected to them), in the DFT code (75 atoms): 33 s on one H100.", "PBEsol points that relax a cluster, with the search for lower states (first steps chosen on PET-MAD-S v1.6.0, corrected to them), in the DFT code (75 atoms): 329 s on 16 vCPUs (AMD EPYC).", "rev-vdW-DF2 points that relax a cluster, with the search for lower states (first steps chosen on PET-MAD-S v1.6.0, corrected to them), in the DFT code (75 atoms): 301 s on 16 vCPUs (AMD EPYC).", "r²SCAN+rVV10 single points of a cluster lifted off its slab, with the search for lower states, in the DFT code, 2 runs (3 atoms): 76 to 330 s each on 8 vCPUs (AMD EPYC, Intel Xeon).", "PBEsol points that relax a cluster, with the search for lower states (first steps chosen on PET-OMat-S v1.0.0, corrected to them), in the DFT code (75 atoms): 390 s on 16 vCPUs (AMD EPYC).", "rev-vdW-DF2 points that relax a cluster, with the search for lower states (first steps chosen on PET-OMat-S v1.0.0, corrected to them), in the DFT code (75 atoms): 341 s on 16 vCPUs (AMD EPYC)."]}